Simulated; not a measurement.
{"formula": "Ca3LuSb3", "space_group": "Cc", "property": "orbital make-up of the electronic states", "method": {"name": "r²SCAN+rVV10, with Löwdin's projections of the states", "program": "our DFT code", "known_error": "In our tests on 61 crystals, our DFT code and VASP agreed within 0.05 eV on a centre and 1 point on a share nine times in ten, but another choice of orbitals often changes a share by 10 to 60% of itself, and typically moves a centre by 0.1 eV, or by 0.3 for an early metal's d and 0.7 for a metal's p."}, "notes": ["Our DFT code projects the states on free atoms' orbitals, made orthogonal by Löwdin's method, and our own script averages over energy, so counts and shares are approximate.", "A shell's centre is the mean energy of the middle 80% of its filled states, over all its element's atoms, and its marks are the means around their 10% and 90% points. Its count includes its share of the bonds, so a formally empty shell has one too.", "Energies are from the valence-band top, and states are counted down to −12 eV, or −17 for Lu 5d, Sb 5s and Sb 5p. A shell may have gaps between its marks, so its centre is a mean and needn't be a level. Weight in a distant band can pull a mark far out, and the centre too.", "The shares of the highest filled and the lowest empty state are means over any states that are degenerate with them. Those within 0.3 eV can differ, since a flatter band nearby can outweigh that state.", "The rest of the states lies in shells that aren't named, such as most elements' outer s, or in no orbital, as between the atoms. Most metals' empty p shells aren't projected on, so their neighbours' counts and shares take in part of that weight.", "The empty d shell of Ca is projected on for the shares, and not for the counts.", "The d shells of Ca and Lu are wide enough to take in part of the neighbours' states, so their weight in the filled states can be too high.", "r²SCAN puts Lu's filled 4f levels too high, so their centre is too shallow.", "These states are calculated without spin–orbit coupling, which would split Lu 4f and Sb 5p.", "The remaining notes are on the crystal's structure and ground state.", "Without spin–orbit coupling, a narrow gap in r²SCAN+rVV10 of a compound of Sb, Te, Hg or Tl can be too wide as well as too narrow.", "With spin–orbit coupling a gap in r²SCAN+rVV10 is usually too narrow, so it needn't be nearer the real one than the gap without."], "structure": {"cell": {"a": 9.313, "b": 13.063, "c": 8.087, "beta": 125.03}, "sites": [["Ca", "4a", 0, 0.0002, 0], ["Ca", "4a", 0.0995, 0.248, 0.2113], ["Ca", "4a", 0.3142, 0.1791, 0.8458], ["Lu", "4a", 0.0681, 0.4254, 0.8505], ["Sb", "4a", 0.239, 0.3827, 0.6014], ["Sb", "4a", 0.3218, 0.0593, 0.4837], ["Sb", "4a", 0.4259, 0.3096, 0.2211]], "relaxed_in": "r²SCAN+rVV10", "starting_structure": "a guess, made by putting other elements into another crystal's structure, and relaxing or resizing it with learned potentials"}, "values": {"filled_shells": {"Lu 5d": {"electrons_per_atom": 2.0, "centre_eV": null, "lower_mark_eV": null, "upper_mark_eV": -1.1}, "Lu 4f": {"electrons_per_atom": 14.0, "centre_eV": -5.69, "lower_mark_eV": -5.7, "upper_mark_eV": -5.7}, "Sb 5s": {"electrons_per_atom": 1.7, "centre_eV": -9.0, "lower_mark_eV": -9.6, "upper_mark_eV": -7.6}, "Sb 5p": {"electrons_per_atom": 4.6, "centre_eV": -2.11, "lower_mark_eV": -3.6, "upper_mark_eV": -0.9}}, "shares_within_0.3_eV_of_the_valence_band_top_percent": {"Sb 5p": 79, "Ca 3d": 11, "Lu 5d": 7, "the rest": 3}, "shares_within_0.3_eV_of_the_conduction_band_bottom_percent": {"Lu 5d": 47, "Ca 3d": 36, "Sb 5p": 5, "the rest": 11}, "shares_of_the_highest_filled_state_percent": {"Sb 5p": 89, "Ca 3d": 5, "Lu 5d": 4, "the rest": 2}, "shares_of_the_lowest_empty_state_percent": {"Lu 5d": 49, "Ca 3d": 35, "Sb 5p": 2, "the rest": 13}}, "ground_state": {"method": "r²SCAN+rVV10", "program": "our DFT code", "energy_above_hull_meV_per_atom": 7, "magnetic_order": "none"}, "notes_on_the_results": {"notes": ["Part of Lu 5d lies far down, among the s bands, which pull its lower mark down to −8.6 eV, and can pull its centre too, which comes out at −2.81 eV, so neither is given as a value.", "The remaining notes are on the crystal's structure and ground state.", "The crystal lies 7 meV per atom above another structure of this formula, one from our own calculations in space group R3c."]}, "run_times": {"this_property": ["Our DFT code, r²SCAN+rVV10 single point with density of states, 2 runs (14 atoms, 5×5×5 k-mesh, 9×9×9 k-mesh for the density of states): 1.7 to 5.3 min each on 16 vCPUs.", "Of these, the runs added for the analysis of the shells (methods run: r²SCAN+rVV10) used 27 vCPU-minutes.", "Of these, the runs added for the analysis of the band edges (methods run: r²SCAN+rVV10) used 85 vCPU-minutes.", "A calculation may also rest on runs that weren't added for it."]}}